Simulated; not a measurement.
{"reaction": "NbH2Cl3 + SiH4 → NbH3Cl2 + SiH3Cl", "what": "Exchange of ligands in the gas: Cl on Nb changes places with H on the Si of SiH4.", "about": "One reaction of two uncharged molecules in the gas. The first is a precursor for atomic layer or chemical vapour deposition, a fragment of one or the product of its earlier exchanges, and the other a co-reactant, etchant, by-product or radical that it may meet. Such reactions run where doses overlap, and are only analogues of those on a surface. The reaction was listed by rule, so the same pair may react faster in another way, and its molecules may never have been made. Each is taken as a monomer, though some, such as BH3 and many of Al's, dimerise. Formulas show which atoms are joined, and no multiple bonds.", "method": {"program": "PySCF 2.15.1, in Gaussian basis sets with density fitting. Elements beyond Kr have scalar-relativistic core potentials, and lighter ones no relativity.", "search": "The learned potential OrbMol-v2 searched each molecule's shapes, conformers and spins. It sought the path from random guesses with the bonds half made, and by drawing the free molecules together, and followed each saddle down on both sides. Isomers of one complex are taken to interconvert freely.", "structures": "The lowest few forms of each molecule and the lowest path's saddles were relaxed in ωB97X-D3(BJ), in def2-TZVP with def2-SVP on C and H. So were that path's intermediates, and the reactants' complex and the deepest one where the potential binds them by over 34 kJ/mol, in one whole spin. That functional also gave the harmonic vibrations (by finite differences), the dipoles, the Mayer bond orders and the Hirshfeld charges, whose free atoms are spherical, spin-restricted Hartree–Fock ones.", "energies": "Single points on those structures in def2-TZVPD, with no counterpoise correction. ωB97M-V is the main method, and each molecule has the spin that is lowest in it. Open shells are unrestricted, and so is a singlet saddle, pair's complex or molecule with a partly filled d shell, where ωB97X-D3(BJ) finds that lower. Those states were tested for stability only in that functional, from which the others start. The d⁰ molecules of Cr, Ru and Os were tested too, unless a doubt says otherwise, but are taken as open shells only where all four functionals prefer that by 8 kJ/mol or more, since exact exchange favours it. Other singlet molecules are restricted and untested. r²SCAN has no exact exchange, and usually puts barriers too low. Spin–orbit coupling is left out, but for the levels of free O, OH and halogen atoms, which are from separate first-order PBE0 runs in our DFT code.", "CCSD(T)": "On restricted Hartree–Fock orbitals with a frozen core, in def2-TZVPP, plus MP2's change on going to def2-QZVPP. It isn't extrapolated to a complete basis. Transition metals' outer s and p shells, and the d shells of Ga to Br and In to I, are correlated in these valence bases with no counterpoise correction, which overbinds their saddles and complexes (by up to 26 kJ/mol, or 39%, in a few tests in MP2).", "thermal_terms": "Ideal gases at 1 bar, of rigid rotors with unscaled harmonic vibrations, each in one conformer. The entropy of modes under about 100 cm⁻¹ is damped by Grimme's formula. All the methods share these terms.", "rates": "Transition-state theory from the free reactants over each saddle, with Eckart's tunnelling. That is in series with their meeting, as hard spheres 5 Å across, and with the products' parting, by detailed balance with such a meeting (or for a single product, with its falling apart at kT/h). They're forward rates, in the limit of high pressure, with any complex in a steady state. An error of 10 kJ/mol changes one eightfold at 300 °C. The shared entropies' error can be tenfold too, and isn't in the spread."}, "known_errors": ["Against measurements on small molecules, ωB97M-V missed three of our five marks. Its reaction enthalpies are off by 7 kJ/mol on average (8%) in 27 cases with no transition metal, which passed, and by 20 (24%) in 14 with one, which missed. Its 16 rates of abstraction are off threefold on average, which passed. Its 12 other rates are off twentyfold, and their changes between like cases by 106%, which missed. The worst are its only two of transition metals: Ti(NMe2)4 with NH3 is ten million times too slow, for no known reason, and Fe(CO)4 with H2, which changes spin, 20,000 times too fast. Its 20 activation energies are off by 7 kJ/mol (42%), which missed. In that order CCSD(T), which lacks that Ti case, is off by 6%, 16%, elevenfold, eightfold and 21%. Four more cases have no calculated rate. Nearly all the rates are of silanes and germanes, and none is of Mo, W, Ru, Rh or Ir, nor of an exchange between centres, a silylation, an addition to an oxo or a transfer of O.", "In 47 random cases with a rate, most of them small, a separate search from other random starts gave one over ten times higher in 1 (2%), by 300,000 times, and over ten times lower in 2.", "DFT refines only the potential's lowest saddle for a stage, unless that fails. "], "molecules": {"NbH2Cl3": {"spin": "singlet", "reacting_bonds": ["Nb–Cl 2.30 Å, order 1.08"], "charges_e": ["Nb +0.67"], "dipole_D": 1.11, "symmetry_number": 1}, "SiH4": {"spin": "singlet", "reacting_bonds": ["Si–H 1.48 Å, order 0.96"], "charges_e": ["Si +0.29"], "dipole_D": 0.0, "symmetry_number": 12}, "NbH3Cl2": {"spin": "singlet", "reacting_bonds": ["Nb–H 1.70 Å, order 0.94"], "charges_e": ["Nb +0.62"], "dipole_D": 0.76, "symmetry_number": 2}, "SiH3Cl": {"spin": "singlet", "reacting_bonds": ["Si–Cl 2.05 Å, order 1.13"], "charges_e": ["Si +0.34"], "dipole_D": 1.34, "symmetry_number": 3}}, "reaction_enthalpy_at_298_K_kJ_mol": {"ωB97M-V": 36.4, "PW6B95-D3(BJ)": 46.2, "PBE0-D3(BJ)": 44.4, "r²SCAN-D4": 52.4, "CCSD(T)": 42.4, "range": "16.0 kJ/mol, 36% of their mean size", "signs": "agree"}, "of_which_zero_point_kJ_mol": 1.8, "reaction_entropy_at_298_K_J_mol_K": 6.5, "ωB97M-V_reaction_free_energy_at_1_bar_kJ_mol": {"100 °C": 33.6, "200 °C": 32.4, "300 °C": 31.2, "400 °C": 29.9}, "paths": [{"whole_spin": "singlet", "tries": 192, "path": "The lowest found. A lower one may exist.", "stages": [{"saddle_between": "the reactants' complex and the products' complex, by descents in DFT", "imaginary_mode_cm-1": "247i", "enthalpy_over_the_free_reactants_at_298_K_kJ_mol": {"ωB97M-V": 73.4, "PW6B95-D3(BJ)": 67.7, "PBE0-D3(BJ)": 65.6, "r²SCAN-D4": 72.4, "CCSD(T)": 74.2, "range": "8.6 kJ/mol, 12% of their mean size", "signs": "agree"}, "of_which_zero_point_kJ_mol": 10.3, "entropy_at_298_K_J_mol_K": -157.1, "parting": ["Nb–Cl 2.53 Å, order 0.55", "Si–H 1.81 Å, order 0.29"], "forming": ["Nb–H 1.77 Å, order 0.62", "Si–Cl 2.25 Å, order 0.71"], "other_bonds_between_the_two": ["Nb–Si 3.15 Å, order 0.27"], "charge_on_the_first_reactants_atoms_e": 0.02, "structure_Å": "Nb 0.00 0.00 0.00; Cl -1.66 1.55 -0.36; Cl -1.57 -0.82 1.80; Cl 1.62 0.19 -1.54; H 1.00 0.46 1.31; H -0.33 -1.62 -0.48; Si -0.11 -2.54 1.86; H 0.63 -3.38 0.89; H 0.80 -1.20 1.03; H 0.71 -2.19 3.03; H -1.22 -3.43 2.28"}], "lowest_complexes_found": [{"what": "the reactants' complex", "enthalpy_over_the_free_reactants_at_298_K_kJ_mol": {"ωB97M-V": -9.3, "PW6B95-D3(BJ)": -13.8, "PBE0-D3(BJ)": -13.6, "signs": "agree"}, "entropy_at_298_K_J_mol_K": -136.3, "parting": ["Nb–Cl 2.31 Å, order 1.04", "Si–H 1.51 Å, order 0.68"], "forming": ["Nb–H 2.02 Å, order 0.26", "Si–Cl 3.21 Å, order 0.05"], "other_bonds_between_the_two": ["Nb–Si 3.24 Å, order 0.20"], "charge_on_the_first_reactants_atoms_e": -0.07}]}], "rates": {"°C": [100, 200, 300, 400], "log10_rate_constant_cm3_per_molecule_and_s": {"ωB97M-V": [-24.9, -22.6, -21.1, -20.0], "PW6B95-D3(BJ)": [-24.1, -22.0, -20.5, -19.5], "PBE0-D3(BJ)": [-23.8, -21.7, -20.3, -19.3], "r²SCAN-D4": [-24.8, -22.5, -21.0, -19.9], "CCSD(T)": [-25.0, -22.7, -21.1, -20.0], "range": [1.2, 1.0, 0.8, 0.7]}, "ωB97M-V_log10_chance_per_collision": [-15.5, -13.3, -11.8, -10.7], "ωB97M-V_limited_at_300_°C_by": "a saddle", "ωB97M-V_tunnelling_factor_at_the_highest_saddle": [1.0, 1.0, 1.0, 1.0]}, "doubts": ["Some of these results are doubtful; see the notes after them."], "notes_on_the_results": {"doubts": ["DFT didn't confirm the potential's lowest saddle for a stage of the singlet path, so the one given is from its next, which was up to 39 kJ/mol higher."]}, "run_times": ["search over shapes, conformers and spins, with the learned potential OrbMol-v2, 4 runs (5 to 6 atoms): 12 to 40 s each on 4 vCPUs (AMD EPYC, Intel Xeon).", "ωB97X-D3(BJ) relaxations and vibrations, and single points in four functionals, in PySCF, 3 runs (6 atoms): 110 to 297 s each on 8 vCPUs (AMD EPYC).", "search for forms with the ligands in other places, with the learned potential OrbMol-v2, 2 runs (6 atoms): 25 s each on 4 vCPUs (AMD EPYC).", "ωB97X-D3(BJ) relaxations and vibrations, and single points in four functionals, in PySCF, 3 runs (5 to 6 atoms): 24 to 125 s each on 4 vCPUs (AMD EPYC).", "search for a reaction's path, with the learned potential OrbMol-v2, 2 runs (11 atoms): 134 to 398 s each on 16 vCPUs (AMD EPYC, Intel Xeon).", "ωB97X-D3(BJ) saddle search and vibrations, and single points in four functionals, in PySCF (11 atoms): 3,274 s on 8 vCPUs (AMD EPYC).", "ωB97X-D3(BJ) relaxation of a complex, its vibrations, and single points in four functionals, in PySCF (11 atoms): 506 s on 8 vCPUs (AMD EPYC).", "CCSD(T) in a triple-zeta basis, and MP2 in that and a quadruple-zeta one, in PySCF (11 atoms): 1,680 s on 16 vCPUs (AMD EPYC).", "CCSD(T) in a triple-zeta basis, and MP2 in that and a quadruple-zeta one, in PySCF, 2 runs (6 atoms): 133 to 406 s each on 8 vCPUs (AMD EPYC).", "CCSD(T) in a triple-zeta basis, and MP2 in that and a quadruple-zeta one, in PySCF, 2 runs (5 atoms): 24 to 38 s each on 4 vCPUs (AMD EPYC)."]}